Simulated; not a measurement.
{"material": "P6₃/mmc NiSb(0001) on P-3m1 La₂O₃(0001)", "family": "metals on semiconductors and insulators", "design": {"substrate": "La2O3", "film": "NiSb", "fit": 1}, "method": "One abrupt interface between two stoichiometric slabs in vacuum, at 0 K, with the film strained to the substrate. Indices are on the axes of each space group's standard setting. Each crystal was relaxed beforehand in r²SCAN+rVV10 in VASP. The learned potential PET-MAD ranked its faces and endings, and with D3 chose the arrangement, and but for magnetic metals and some other magnets set the film's thinning and inner displacements and each slab's far face, which DFT holds as they are. r²SCAN+rVV10 in our DFT code (PAW, 480 eV, dipole correction) relaxed up to 6 Å on each side of the interface, and the same atoms of each slab alone, for up to three pairs of endings. The values are those of the pair with the highest work of separation less the cost of its two cuts, which is the potential's less what the bare slabs gain in DFT. Band edges are those of the unstrained bulk crystals in HSE06, plus any spin–orbit shift from r²SCAN in VASP, lined up by the atoms' potentials in each slab's middle, and followed to the interface along any field there.", "check_against_measurements": {"summary": "The barriers were compared with published measurements on 249 pairs, whatever face was measured and with a pair's two barriers related by its measured gap, and were 0.45 eV off for electrons and 0.53 for holes (root mean square), with the largest misses on wide gaps. Their differences between two substrates under one metal beat predicting none, though for electrons only narrowly without the gaps of over 5 eV, but those between two metals on one substrate didn't: they were 0.44 eV off against 0.38, though 70% of those measured at 0.2 eV or more had the right sign. The works were compared with those of 62 pairs, mostly from liquid drops on ceramics or glass and then raised by 28% (the median by which the solid metals' calculated surface energies exceed their liquids' measured surface tensions), and were 0.76 J/m² too high on average, most of all on nitrides, SiC and diamond, and their differences were worse than predicting none (1.04 against 0.54 J/m²). The dipole is unchecked. Where two metals' barriers were calculated to differ by 0.65 eV or more, the measured difference was typically a third of that, so a ranking of metals is the calculation's, and may not hold in real contacts. The 25 electron barriers that were calculated at 0.6 eV or less, with 1.5 eV or more for holes, were 0.5 eV too low on average. About a fifth of the library was added after this comparison: most of its magnets, ordered alloys and semimetals, every crystal of over 24 atoms, and those with Pr, Nd or a noble gas. Eleven electron barriers with those metals, seven of them Cr's, were then 0.77 eV off, or 0.43 without Cr on BN, which was 2.2 eV too low. Three more were stopped unfinished.", "properties": {"electron barrier": {"bar": "missed, with an error in a change of substrate of 0.63 eV, against a bar of 0.40 and 1.31 for predicting no change", "least_change_taken_as_resolved": "0.65 eV"}, "hole barrier": {"bar": "missed, with an error in a change of substrate of 0.80 eV, against a bar of 0.40 and 1.71 for predicting no change", "least_change_taken_as_resolved": "0.8 eV"}}, "failed": {"a barrier's change between two metals on one substrate": "an error of 0.44 eV, against a bar of 0.40 and 0.38 for predicting no change", "work of separation": "an error in a change of 1.04 J/m², against a bar of 0.45 and 0.54 for predicting no change"}}, "known_limit": "Against measurements of liquid metals on crystals with a gap, this method's works of separation did worse than predicting no change. They are those of ideal, clean faces, and can be many times the measured ones, above all on diamond, SiC and nitrides.", "warnings": ["Nothing tests how far the two crystals would react in time, or whether this interface could be grown. Other faces, endings or oxygen contents can give very different values."], "substrate": {"formula": "La2O3", "space_group": "P-3m1", "lattice_lengths_A": [3.924, 3.924, 6.077], "face": "(0001)", "cells_in_the_ending": 1, "outer_planes_before_relaxing": "O, La at 0.7 Å, O at 2.1 Å", "on_the_relaxed_bare_face": "each element's outermost atom lies at a depth of 0.0 Å for O and 0.6 Å for La", "hse06_gap_eV": 5.27, "r2scan_rvv10_gap_without_spin_orbit_coupling_eV": 4.18, "spin_orbit_coupling_included": true, "bare_ionisation_energy_eV": 6.37, "bare_electron_affinity_eV": 1.09}, "film": {"formula": "NiSb", "space_group": "P6_3/mmc", "lattice_lengths_A": [3.915, 3.915, 5.102], "face": "(0001)", "cells_in_the_ending": 1, "outer_planes_before_relaxing": "Ni, Sb at 1.3 Å, Ni at 2.6 Å", "on_the_relaxed_bare_face": "each element's outermost atom lies at a depth of 0.0 Å for Ni and 0.9 Å for Sb", "note": "The lattice lengths are the unstrained crystal's, and the bare levels the strained film's.", "bare_work_function_eV": 4.55}, "fit": "1 cell of NiSb(0001) on 1 of La₂O₃(0001), with [2-1-10] along [11-20], in 13.3 Å² and 25 atoms; the film is strained by +0.2% and +0.2% in the plane and −0.1% along its normal", "values": {"electron_barrier_eV": 1.7, "hole_barrier_eV": 3.57, "work_of_separation_J_per_m2": 2.18, "shortest_distance_across_A": 1.88, "interface_dipole_eV": 1.75}, "standard_errors": {}, "definitions": {"electron_barrier_eV": "The substrate's conduction edge less the Fermi level.", "hole_barrier_eV": "The Fermi level less the substrate's valence edge.", "work_of_separation_J_per_m2": "The energy to part the interface into two relaxed slabs, with the film still strained.", "shortest_distance_across_A": "The shortest distance between an atom of the substrate and one of the film.", "interface_dipole_eV": "How far joining raises the film's levels against the substrate's, from where a common vacuum level puts them."}, "search": ["the learned potential PET-MAD, with D3's dispersion, relaxed 32 placings of 2 pairs of endings, and has a work of separation of 2.35 J/m² for this one", "La₂O₃ ends, before relaxing and in one cell of its face, in O, La at 0.7 Å, O at 2.1 Å", "NiSb ends, before relaxing and in one cell of its face, in Ni, Sb at 1.3 Å, Ni at 2.6 Å"], "other_endings": [], "bonding": "shortest distance across 1.88 Å (Ni–O, the film's atom first); contacts within 1.17 times their covalent radii and 0.7 Å of both atoms' shortest: Ni–O 7.5 per nm² at 1.88 Å, Sb–La 7.5 per nm² at 3.52 Å", "structure": {"cell_A": [[3.924, 0.0, 0.0], [-1.962, 3.398, 0.0], [0.0, 0.0, 43.2]], "symbols": "O La O La O O La O La O O La O La O Sb Ni Sb Ni Sb Ni Sb Ni Sb Ni", "substrate_atoms": 15, "positions_from_the_learned_potential_A": [[-0.0, 2.26, 6.86], [1.96, 1.13, 7.49], [0.0, 0.01, 9.02], [-0.0, 2.26, 10.52], [1.96, 1.13, 11.19], [-0.0, 2.27, 12.96], [1.96, 1.13, 13.61], [0.0, 0.0, 15.1], [-0.0, 2.27, 16.6], [1.96, 1.13, 17.25], [0.0, 2.27, 19.05], [1.96, 1.13, 19.68], [0.0, 0.01, 21.22], [0.01, 2.28, 22.69], [1.97, 1.14, 23.28], [0.0, 2.29, 36.34], [1.97, 1.16, 35.13], [0.01, 0.03, 33.94], [1.97, 1.16, 32.6], [0.0, 2.29, 31.36], [1.97, 1.16, 30.08], [0.0, 0.03, 28.83], [1.96, 1.16, 27.57], [0.0, 2.29, 26.23], [1.97, 1.15, 25.14]], "relaxed_positions_A": [[-0.0, 2.26, 6.86], [1.96, 1.13, 7.49], [0.0, 0.01, 9.02], [-0.0, 2.26, 10.52], [1.96, 1.13, 11.19], [0.0, 2.27, 12.96], [1.96, 1.13, 13.61], [0.0, 0.0, 15.1], [0.0, 2.27, 16.6], [1.96, 1.13, 17.25], [0.0, 2.27, 19.04], [1.96, 1.13, 19.7], [0.0, 0.01, 21.19], [0.0, 2.27, 22.7], [1.97, 1.14, 23.23], [0.0, 2.28, 36.34], [1.96, 1.15, 35.13], [0.0, 0.02, 33.94], [1.96, 1.15, 32.59], [0.0, 2.28, 31.35], [1.96, 1.15, 30.08], [0.0, 0.01, 28.8], [1.96, 1.15, 27.56], [-0.0, 2.28, 26.22], [1.96, 1.15, 25.11]], "largest_force_eV_per_A": 0.033}, "run_times": ["structure search with the learned potential PET-MAD and D3 (25 atoms): 96 s on 16 vCPUs (AMD EPYC).", "r²SCAN+rVV10 potentials and edges of a bulk crystal in our DFT code (5 atoms): 6 s on 16 vCPUs (AMD EPYC).", "HSE06 band edges of a bulk crystal in our DFT code (5 atoms): 7 s on 16 vCPUs (AMD EPYC).", "r²SCAN+rVV10 relaxation of a slab in our DFT code, 3 runs (10 to 25 atoms): 24 to 105 s each on 16 vCPUs (AMD EPYC, Intel Xeon).", "r²SCAN+rVV10 single point of a slab in our DFT code, 3 runs (10 to 25 atoms): 15 to 39 s each on 16 vCPUs (AMD EPYC)."]}